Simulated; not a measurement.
{"subject": "Segregation of Ta to the Σ7 (321)[-111] symmetric tilt boundary of Cu (fcc)", "series": ["Guests at the Σ7 (321)[-111] symmetric tilt boundary of Cu (fcc), in which the guest changes", "Ta at the grain boundaries of Cu (fcc), in which the boundary changes", "Ta at the Σ7 (321)[-111] symmetric tilt boundary of fcc metals, in which the host changes"], "method": "Plane-wave PAW r²SCAN, at a cutoff of 450 eV, with no spin–orbit coupling, zero-point energy or entropy. The periodic cell has 200 sites and one guest for every 0.96 nm² of the boundary, 9.1 Å from its images. Its size is fixed, and its second boundary, whose atoms are held, is 12.2 Å away. The learned potential PET-MAD proposed forms at the boundary from 30 starts. r²SCAN relaxed 7 of those forms, mostly the likeliest to be lowest. The perfect crystal, in a cell of 108 sites, was searched likewise. The starts had the guest both on sites and in holes, and an atom that it replaces goes to the perfect crystal. A guest beside a vacancy wasn't tried, and a large one may lie lower there. Relaxations ran to 0.015 eV/Å, looser than the program's default, on 4 k-points with a Gaussian smearing of 0.25 eV. Each energy is a single point on 26 k-points, at a smearing of 0.15 eV, with a search for lower electronic states, extrapolated to no smearing. In those the program solves a few k-points and interpolates to the rest, which isn't its default, and the search's trials take a coarser mesh. The other cells' meshes are about as dense. The other methods are such single points on r²SCAN's lowest structures, scaled to their own volume of Cu: PBEsol (360 eV, lengths × 0.9964) and RPBE (360 eV, lengths × 1.0269). Neighbours are an element's atoms up to 1.25 times as far as its nearest. A segregation energy is a form's energy less that of the guest's lowest form in the perfect crystal, so a negative one means that the boundary binds it. Whether the guest would dissolve or precipitate isn't tested.", "known_errors": "In our tests on 14 cases in metals, twice the area moved the lowest segregation energy by 0.04 eV on average (6% of the mean size, and at most 0.20 eV), and the change in the work of separation by 0.05 eV on average (5% of the mean size, and at most 0.39 eV). Harder searches on other potentials found a form over 0.05 eV lower, in the bulk or at the boundary, in none of 40 random cases, and on the faces in 1 of 40.", "lab_check": "This sort missed its lab check, of segregation energies in metals. Differences between guests' enthalpies in one metal were off by 0.43 eV, or 139% of their measured size. The median of three of our higher-energy boundaries stood for a polycrystal. Ours is the lowest site's energy at 0 K, while a measurement is made hot, and averages over many sites.", "clean_boundary": {"method": "r²SCAN", "crystal": "fcc", "sigma": 7, "disorientation_deg": 38.21, "energy_J_m2": 0.951, "excess_volume_A": 0.25, "work_of_separation_J_m2": 2.79, "roomiest_hole_radius_A": 1.97, "roomiest_hole_radius_in_the_bulk_A": 1.79, "repeat_in_coincidence_cells": 1, "found_by": "A search of 1,609 trials on interatomic potentials, ranked by the learned PET-MAD, varied the grains' slide, the boundary's number of atoms and its repeat, at the crystal's composition. r²SCAN relaxed the lowest candidates, and this is the lowest of those that ended soundly, or the simplest that ties with it."}, "in_the_perfect_crystal": [{"form": "in place of Cu", "r²SCAN": {"site_without_the_guest": {"neighbours": "12 Cu at a mean 2.53 Å", "Voronoi_volume_A3": 11.4}, "guest_to_neighbours_A": {"Cu": [2.59, 2.59, 2.59, 2.59, 2.59, 2.59, 2.59, 2.59, 2.59, 2.59, 2.59, 2.59]}, "guest_Voronoi_volume_A3": 12.3, "largest_move_of_the_host_A": 0.06, "guest_Bader_charge_e": 1.18}}], "at_the_boundary": [{"form": "in place of Cu, 0.8 Å from the plane (the roomiest site)", "such_places_per_nm2": 4.18, "r²SCAN": {"site_without_the_guest": {"neighbours": "12 Cu at a mean 2.64 Å", "Voronoi_volume_A3": 13.2}, "guest_to_neighbours_A": {"Cu": [2.55, 2.61, 2.64, 2.65, 2.65, 2.66, 2.69, 2.7, 2.73, 2.85, 2.89, 2.9, 3.02]}, "guest_Voronoi_volume_A3": 14.0, "largest_move_of_the_host_A": 0.14, "guest_Bader_charge_e": 1.25, "segregation_energy_eV": -0.78}}, {"form": "in place of Cu, 1.8 Å from the plane", "such_places_per_nm2": 4.18, "r²SCAN": {"site_without_the_guest": {"neighbours": "12 Cu at a mean 2.59 Å", "Voronoi_volume_A3": 12.4}, "guest_to_neighbours_A": {"Cu": [2.55, 2.56, 2.57, 2.58, 2.62, 2.63, 2.66, 2.68, 2.69, 2.73, 2.74, 2.76, 3.04]}, "guest_Voronoi_volume_A3": 13.2, "largest_move_of_the_host_A": 0.12, "guest_Bader_charge_e": 1.22, "segregation_energy_eV": -0.58}}, {"form": "in place of Cu, 0.5 Å from the plane", "such_places_per_nm2": 4.18, "r²SCAN": {"site_without_the_guest": {"neighbours": "12 Cu at a mean 2.59 Å", "Voronoi_volume_A3": 12.3}, "guest_to_neighbours_A": {"Cu": [2.54, 2.55, 2.57, 2.62, 2.63, 2.65, 2.67, 2.67, 2.67, 2.69, 2.72, 2.8]}, "guest_Voronoi_volume_A3": 13.3, "largest_move_of_the_host_A": 0.14, "guest_Bader_charge_e": 1.2, "segregation_energy_eV": -0.49}}, {"form": "in place of Cu, 3.0 Å from the plane", "such_places_per_nm2": 4.18, "r²SCAN": {"site_without_the_guest": {"neighbours": "12 Cu at a mean 2.55 Å", "Voronoi_volume_A3": 11.7}, "guest_to_neighbours_A": {"Cu": [2.52, 2.55, 2.57, 2.58, 2.61, 2.63, 2.63, 2.64, 2.65, 2.68, 2.69, 2.77, 3.11]}, "guest_Voronoi_volume_A3": 12.8, "largest_move_of_the_host_A": 0.18, "guest_Bader_charge_e": 1.2, "segregation_energy_eV": -0.39}}, {"form": "in place of Cu, 1.1 Å from the plane", "such_places_per_nm2": 4.18, "r²SCAN": {"site_without_the_guest": {"neighbours": "11 Cu at a mean 2.56 Å", "Voronoi_volume_A3": 12.2}, "guest_off_that_site_A": 0.33, "guest_to_neighbours_A": {"Cu": [2.49, 2.55, 2.57, 2.59, 2.63, 2.67, 2.7, 2.72, 2.74, 2.84, 2.84, 2.93]}, "guest_Voronoi_volume_A3": 13.7, "largest_move_of_the_host_A": 0.29, "guest_Bader_charge_e": 1.22, "segregation_energy_eV": -0.38}}, {"form": "in place of Cu, 3.4 Å from the plane", "such_places_per_nm2": 4.18, "r²SCAN": {"site_without_the_guest": {"neighbours": "12 Cu at a mean 2.54 Å", "Voronoi_volume_A3": 11.6}, "guest_to_neighbours_A": {"Cu": [2.56, 2.58, 2.59, 2.59, 2.6, 2.61, 2.64, 2.64, 2.65, 2.66, 2.66, 2.67]}, "guest_Voronoi_volume_A3": 12.7, "largest_move_of_the_host_A": 0.21, "guest_Bader_charge_e": 1.21, "segregation_energy_eV": -0.34}}, {"form": "in place of Cu, 0.4 Å from the plane (the tightest site)", "such_places_per_nm2": 4.18, "r²SCAN": {"site_without_the_guest": {"neighbours": "10 Cu at a mean 2.47 Å", "Voronoi_volume_A3": 11.3}, "guest_to_neighbours_A": {"Cu": [2.42, 2.48, 2.49, 2.51, 2.53, 2.54, 2.58, 2.58, 2.65, 2.79]}, "guest_Voronoi_volume_A3": 12.8, "largest_move_of_the_host_A": 0.15, "guest_Bader_charge_e": 1.12, "segregation_energy_eV": 0.41}}], "lowest_form": {"segregation_energy_eV": {"r²SCAN": -0.78, "PBEsol": -0.79, "RPBE": -0.59}, "agreement": "The methods agree on the sign. In r²SCAN, PBEsol and RPBE the boundary binds the guest. They span 0.20 eV, or 25% of the largest."}, "cohesion": {"method": "The cell is parted at the weakest cut that was found for the clean boundary (others may be as weak) by 13 Å of vacuum, with a dipole correction, and relaxed. The change in the work of separation is the guest's energy on the faces less that in its lowest form at the boundary (Rice and Wang's measure), so a positive one strengthens it and a negative one embrittles it. This is ideal brittle parting, with no plasticity, and it matters only as far as the guest gathers there. r²SCAN relaxed 4 of the potential's forms on the faces.", "lab_check": "This sort passed its lab check, of the sign of a guest's effect on cohesion in metals. Most of those measurements are loose, and the size of the change is unchecked.", "with_the_guest_in_its_lowest_form_on_or_just_under_either_face": {"form": "in place of Cu, 2.1 Å beneath the outermost plane of a face", "r²SCAN": {"site_without_the_guest": {"neighbours": "12 Cu at a mean 2.52 Å", "Voronoi_volume_A3": 11.3}, "guest_to_neighbours_A": {"Cu": [2.46, 2.55, 2.58, 2.58, 2.6, 2.6, 2.61, 2.61, 2.61, 2.62, 2.63, 2.65]}, "guest_Voronoi_volume_A3": 12.3, "largest_move_of_the_host_A": 0.19, "guest_Bader_charge_e": 1.2, "change_in_work_function_eV": -0.07, "segregation_energy_eV": -0.49}, "change_in_work_of_separation_eV_per_guest": {"r²SCAN": 0.29, "PBEsol": 0.32, "RPBE": 0.15}, "at_this_coverage": {"r²SCAN": {"J_m2": 0.05, "percent_of_the_clean_work": 1.7}}, "agreement": "The methods agree on the sign. In r²SCAN, PBEsol and RPBE it raises the work of separation of the boundary. They span 0.17 eV, or 53% of the largest."}, "with_the_guest_left_where_that_cut_finds_it": {"form": "in place of Cu, 0.7 Å beneath the outermost plane of a face, though open to the vacuum", "r²SCAN": {"site_without_the_guest": {"neighbours": "9 Cu at a mean 2.51 Å"}, "guest_to_neighbours_A": {"Cu": [2.54, 2.55, 2.57, 2.57, 2.58, 2.59, 2.61, 2.63, 2.64]}, "largest_move_of_the_host_A": 0.1, "guest_Bader_charge_e": 1.08, "change_in_work_function_eV": 0.04, "segregation_energy_eV": 0.34}, "change_in_work_of_separation_eV_per_guest": {"r²SCAN": 1.12, "PBEsol": 1.14, "RPBE": 1.09}, "at_this_coverage": {"r²SCAN": {"J_m2": 0.19, "percent_of_the_clean_work": 6.7}}, "agreement": "The methods agree on the sign. In r²SCAN, PBEsol and RPBE it raises the work of this parting, which isn't the easiest. They span 0.05 eV, or 4% of the largest."}}, "structure": {"about": "The lowest form at the boundary, relaxed in r²SCAN, in Å, from the guest outwards. The boundary is normal to z.", "cell": [[8.258, -3.862, 0.0], [8.258, 7.724, 0.0], [0.0, 0.0, 24.392]], "atoms": "Ta 0.00 0.00 0.00; Cu -2.22 -1.24 0.24; Cu -2.26 1.29 0.16; Cu 1.70 0.92 1.80; Cu -0.11 2.43 -1.04; Cu 2.00 0.96 -1.45; Cu -0.14 -2.65 0.15; Cu 1.98 -1.50 -1.03; Cu 1.78 -1.52 1.34; Cu -0.32 2.36 1.33; Cu -0.10 -1.71 -2.28; Cu -2.13 -0.32 -1.92; Cu -0.07 0.73 -2.81; Cu -0.42 -1.66 2.48; Cu -0.41 0.75 3.14; Cu 1.99 2.65 0.23; Cu -2.47 -0.27 2.32; Cu -2.18 2.15 -2.29; Cu -2.16 -2.93 -1.42; Cu 1.98 -0.66 -3.36; Cu 1.63 -0.66 3.68; Cu -2.49 2.20 2.53; Cu 4.04 -1.15 0.24; Cu 4.01 1.28 0.14; Cu -2.51 -3.01 1.73; Cu -2.03 3.85 -0.10; Cu 3.74 -0.27 2.34; Cu 2.00 3.55 -1.95; Cu 4.07 -0.31 -1.95; Cu -4.22 0.94 -1.40; Cu 1.65 3.58 2.33; Cu -0.07 -4.18 -1.94; Cu -4.27 -1.51 -1.03; Cu -0.08 3.22 -3.37; Cu 2.00 1.85 -3.81; Cu 1.99 -3.15 -2.83; Cu 1.64 -3.13 3.16; Cu -0.43 -4.14 2.33; Cu -2.13 0.48 -4.27; Cu -2.14 -2.02 -3.79; Cu 1.65 1.86 4.12; Cu -0.08 -0.91 -4.74; Cu -4.53 0.87 1.68; Cu -0.44 3.21 3.69; Cu -4.48 -1.55 1.33; Cu 3.73 2.22 2.54; Cu -0.09 4.84 -1.45; Cu -0.42 4.75 1.75; Cu -0.07 -5.08 0.24; Cu 4.04 2.16 -2.31; Cu -0.44 -0.89 5.04; Cu -2.47 -2.01 4.08; Cu -2.49 0.51 4.60; Cu -4.21 -0.65 -3.36; Cu -0.07 -3.38 -4.28; Cu -0.07 1.55 -5.23; Cu 4.14 3.84 -0.11; Cu -0.42 -3.34 4.61; Cu -0.43 1.57 5.55; Cu 3.72 -2.02 4.07; Cu -4.57 -0.65 3.66; Cu 4.06 0.49 -4.28; Cu 3.70 0.52 4.62; Cu -4.20 1.83 -3.78; Cu -4.20 -3.14 -2.84; Cu -2.14 2.94 -4.74; Cu -2.14 -4.51 -3.36; Cu 2.00 -2.31 -5.23; Cu 1.99 0.19 -5.72; Cu -6.18 -0.04 -0.12; Cu 1.64 -2.28 5.55; Cu 1.63 0.21 6.04; Cu -2.50 -4.51 3.69; Cu -4.55 -3.11 3.18; Cu -2.51 2.96 5.05; Cu 1.99 4.35 -4.29; Cu 5.88 2.32 1.33; Cu 1.64 4.38 4.62; Cu 6.09 2.36 -1.02; Cu -2.13 -1.19 -6.17; Cu 5.78 0.75 3.18; Cu 6.12 0.72 -2.83; Cu -0.07 5.70 -3.81; Cu -6.34 -2.62 0.13; Cu 4.06 2.95 -4.75; Cu -6.31 -1.71 -2.31; Cu 3.70 2.97 5.06; Cu -0.07 4.05 -5.74; Cu 2.00 2.67 -6.18; Cu -2.49 -1.17 6.48; Cu -4.19 -2.30 -5.23; Cu -4.19 0.19 -5.72; Cu -2.13 1.30 -6.65; Cu -0.07 -2.56 -6.65; Cu -2.13 -3.67 -5.73; Cu -0.05 -0.09 -7.16; Cu 1.63 2.70 6.49; Cu -6.63 -1.67 2.52; Cu -0.43 4.07 6.04; Cu -0.43 -2.53 6.98; Cu -0.43 -0.07 7.46; Cu 4.06 -1.19 -6.17; Cu -2.50 -3.65 6.04; Cu -2.50 1.33 6.98; Cu -4.55 -2.28 5.56; Cu 3.70 -1.17 6.48; Cu -4.56 0.21 6.03; Cu 4.06 1.30 -6.66; Cu -6.27 -0.91 -4.75; Cu -0.06 2.36 -7.60; Cu -0.07 -5.05 -6.18; Cu 2.00 -1.50 -7.59; Cu 3.69 1.33 6.99; Cu 5.77 1.58 5.56; Cu 6.12 1.55 -5.23; Cu -0.43 -5.03 6.48; Cu 1.62 -1.46 7.93; Cu -0.44 2.40 7.93; Cu -2.12 3.77 -7.16; Cu -6.63 -0.89 5.05; Cu 1.99 1.03 -8.13; Cu 1.63 -3.93 7.46; Cu 1.62 1.05 8.42; Cu -2.10 -0.34 -8.53; Cu -4.19 -1.50 -7.59; Cu -2.14 -2.83 -8.13; Cu 7.84 1.85 4.10; Cu 4.08 3.77 -7.16; Cu 3.70 3.80 7.47; Cu -2.50 -0.32 8.85; Cu -4.20 1.03 -8.12; Cu -0.05 -1.74 -9.04; Cu -2.51 -2.81 8.42; Cu -4.57 -1.46 7.93; Cu 5.76 -0.07 7.46; Cu 2.03 3.53 -8.54; Cu 4.09 -0.34 -8.53; Cu -0.07 4.89 -8.13; Cu -6.26 -2.56 -6.66; Cu -6.24 -0.09 -7.16; Cu -0.03 -4.20 -8.53; Cu -2.12 2.13 -9.04; Cu -0.45 -1.69 9.37; Cu 3.69 -0.33 8.85; Cu -4.57 1.05 8.42; Cu 1.63 3.54 8.85; Cu -0.05 0.67 -9.70; Cu -0.44 4.91 8.42; Cu -0.44 -4.19 8.85; Cu -2.52 2.17 9.37; Cu -0.43 0.74 9.91; Cu -6.63 -2.53 6.98; Cu 6.13 2.36 -7.59; Cu 5.75 2.41 7.93; Cu 2.01 -0.72 -9.87; Cu 4.07 2.13 -9.04; Cu 3.68 2.17 9.38; Cu -0.05 3.15 -9.87; Cu 1.60 -0.65 10.26; Cu 2.01 -3.19 -9.70; Cu 1.64 -3.12 9.91; Cu -4.18 -0.72 -9.87; Cu -0.46 3.21 10.26; Cu -2.12 -1.86 -10.49; Cu 2.01 2.00 -10.49; Cu -4.18 -3.19 -9.70; Cu 1.61 1.94 10.79; Cu -2.12 -4.58 -9.87; Cu -2.25 0.54 -10.88; Cu -6.25 -1.73 -9.04; Cu -2.51 -1.92 10.79; Cu -4.59 -0.65 10.26; Cu -4.56 -3.12 9.91; Cu -0.19 -3.32 -10.88; Cu 4.07 -1.86 -10.49; Cu -2.51 0.52 11.17; Cu 5.76 0.74 9.91; Cu -2.53 -4.51 10.26; Cu 6.14 0.67 -9.70; Cu 3.68 -1.92 10.79; Cu 3.94 0.54 -10.88; Cu -6.64 -1.69 9.37; Cu -0.45 -3.34 11.17; Cu 3.68 0.52 11.17; Cu 1.88 4.40 -10.88; Cu -0.05 -5.72 -10.49; Cu 1.58 0.21 -11.95; Cu -0.56 -0.94 12.04; Cu 1.62 4.39 11.17; Cu -0.41 1.63 -12.06; Cu 1.66 -2.23 -12.06; Cu -0.49 4.07 -11.95; Cu -2.63 2.92 12.04; Cu -2.55 -3.65 -11.95; Cu -4.62 0.21 -11.95; Cu 3.57 2.92 12.04; Cu -4.54 -2.23 -12.06; Cu 7.81 1.94 10.79; Cu 5.78 1.63 -12.06; Cu -6.76 -0.94 12.04"}, "run_times": ["relaxations with the learned potential PET-MAD, which propose the guest's sites, 3 runs (108 to 200 atoms): 130 to 286 s each on 16 vCPUs (AMD EPYC, Intel Xeon).", "r²SCAN relaxation, 4 runs (108 to 109 atoms): 95 to 391 s each on 8 vCPUs (AMD EPYC).", "r²SCAN single point, with a search for lower electronic states, in the DFT code, 2 runs (108 atoms): 354 to 634 s each on 16 vCPUs (AMD EPYC).", "PBEsol stresses of the perfect crystal, for its lattice, in the DFT code (1 atoms): 4 s on 16 vCPUs (AMD EPYC).", "PBEsol single point, with a search for lower electronic states, in the DFT code, 2 runs (108 atoms): 319 to 618 s each on 8 vCPUs (AMD EPYC).", "RPBE stresses of the perfect crystal, for its lattice, in the DFT code (1 atoms): 5 s on 16 vCPUs (AMD EPYC).", "RPBE single point, with a search for lower electronic states, in the DFT code, 2 runs (108 atoms): 466 to 627 s each on 8 vCPUs (AMD EPYC).", "r²SCAN relaxation, 10 runs (200 atoms): 145 to 671 s each on 16 vCPUs (AMD EPYC, Intel Xeon).", "r²SCAN single point, with a search for lower electronic states, in the DFT code, 2 runs (200 atoms): 68 to 103 s each on one H200.", "r²SCAN single point, with a search for lower electronic states, in the DFT code, 9 runs (200 atoms): 44 to 77 s each on one H100.", "PBEsol single point, with a search for lower electronic states, in the DFT code, 3 runs (200 atoms): 34 to 52 s each on one H100.", "PBEsol single point, with a search for lower electronic states, in the DFT code, 2 runs (200 atoms): 28 to 39 s each on one H200.", "RPBE single point, with a search for lower electronic states, in the DFT code, 3 runs (200 atoms): 36 to 50 s each on one H100.", "RPBE single point, with a search for lower electronic states, in the DFT code, 2 runs (200 atoms): 29 to 41 s each on one H200.", "r²SCAN relaxation, 5 runs (200 atoms): 19 to 27 s each on one H100."]}